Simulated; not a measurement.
{"material": "P2₁ Te₂O₅(001) on Pnma GdAlO₃(110)", "family": "junctions of semiconductors and insulators", "design": {"substrate": "GdAlO3", "film": "Te2O5", "fit": 1}, "method": "One abrupt interface between two stoichiometric slabs in vacuum, at 0 K, with the film strained to the substrate. Indices are on the axes of each space group's standard setting. Each crystal was relaxed beforehand in r²SCAN+rVV10 in VASP. The learned potential PET-MAD ranked its faces and endings, and with D3 chose the arrangement, and but for magnetic metals and some other magnets set the film's thinning and inner displacements and each slab's far face, which DFT holds as they are. r²SCAN+rVV10 in our DFT code (PAW, 480 eV, dipole correction) relaxed up to 6 Å on each side of the interface, and the same atoms of each slab alone, for up to three pairs of endings. The values are those of the pair with the highest work of separation less the cost of its two cuts, which is the potential's less what the bare slabs gain in DFT. Band edges are those of the unstrained bulk crystals in HSE06, plus any spin–orbit shift from r²SCAN in VASP, lined up by the atoms' potentials in each slab's middle, and followed to the interface along any field there.", "check_against_measurements": {"summary": "The valence offsets were compared with published measurements on 103 pairs, whatever face was measured, and the conduction offsets on 40, many of them derived from measured gaps. They were 0.91 and 0.93 eV off (root mean square). Half of the valence offsets were within 0.38 eV, but 19 missed by over 1 eV, and the worst by 3.9 eV. Sorted afterwards, those with a face that is said to be made neutral by a partly filled plane, or with a warning of a field, did no better than predicting no change, and those with a gap of over 6 eV were about 1.2 eV off. The work and the dipole are unchecked. About a fifth of the library was added after this comparison: most of its magnets, ordered alloys and semimetals, every crystal of over 24 atoms, and those with Pr, Nd or a noble gas.", "properties": {"valence offset": {"bar": "missed, with a mean error in a change of 0.92 eV, against a bar of 0.35 and 1.76 for predicting no change", "least_change_taken_as_resolved": "0.95 eV"}, "conduction offset": {"bar": "missed, with a mean error in a change of 0.70 eV, against a bar of 0.35 and 1.42 for predicting no change", "least_change_taken_as_resolved": "0.95 eV"}}}, "known_limit": "Where our DFT code holds a lanthanide's 4f shell in the core, it uses pslibrary's PAW files with an added f projector. That projector was set by agreement with VASP, so a repeat in VASP isn't wholly independent.", "warnings": ["The 4f electrons of Gd are held in the core, as for a trivalent atom, by pslibrary's PAW files with an added f projector that was set by agreement with VASP.", "Nothing tests how far the two crystals would react in time, or whether this interface could be grown. Other faces, endings or oxygen contents can give very different values."], "caution": "Some of these results are doubtful; see the notes after them.", "substrate": {"formula": "GdAlO3", "space_group": "Pnma", "lattice_lengths_A": [5.278, 7.403, 5.214], "face": "(110)", "cells_in_the_ending": 1, "outer_planes_before_relaxing": "GdO₂, O at 0.5 Å, Al₂ at 1.2 Å, GdO₂ at 2.1 Å (the cut goes through a plane of Gd₂O₄, and leaves it partly filled, with GdO₂)", "on_the_relaxed_bare_face": "each element's outermost atom lies at a depth of 0.0 Å for O, 0.2 Å for Gd and 1.4 Å for Al", "hse06_gap_eV": 6.84, "r2scan_rvv10_gap_without_spin_orbit_coupling_eV": 5.81, "spin_orbit_coupling_included": true, "bare_ionisation_energy_eV": 7.42, "bare_electron_affinity_eV": 0.58}, "film": {"formula": "Te2O5", "space_group": "P2_1", "lattice_lengths_A": [5.371, 4.681, 7.903], "face": "(001)", "cells_in_the_ending": 1, "outer_planes_before_relaxing": "O, Te at 0.8 Å, O₂ at 2.1 Å, O₂ at 3.0 Å (the cut goes through a plane of O₂, and leaves it partly filled, with O)", "on_the_relaxed_bare_face": "each element's outermost atom lies at a depth of 0.0 Å for O and 0.7 Å for Te", "note": "The lattice lengths are the unstrained crystal's, and the bare levels the strained film's.", "hse06_gap_eV": 3.33, "r2scan_rvv10_gap_without_spin_orbit_coupling_eV": 2.56, "spin_orbit_coupling_included": true, "bare_ionisation_energy_eV": 8.32, "bare_electron_affinity_eV": 4.99}, "fit": "2 cells of Te₂O₅(001) on 1 of GdAlO₃(110), with [100] along [001], in 47.4 Å² and 174 atoms; the film is strained by −2.9% and −2.9% in the plane and −0.3% along its normal", "values": {"valence_offset_eV": -0.46, "conduction_offset_eV": -3.96, "work_of_separation_J_per_m2": 2.34, "shortest_distance_across_A": 1.79, "interface_dipole_eV": 0.45, "alignment": "staggered (type II), with the lower conduction edge in Te₂O₅ and the higher valence edge in GdAlO₃"}, "standard_errors": {"valence_offset_eV": 0.07, "conduction_offset_eV": 0.07, "interface_dipole_eV": 0.07}, "definitions": {"valence_offset_eV": "The film's valence edge less the substrate's.", "conduction_offset_eV": "The film's conduction edge less the substrate's.", "work_of_separation_J_per_m2": "The energy to part the interface into two relaxed slabs, with the film still strained.", "shortest_distance_across_A": "The shortest distance between an atom of the substrate and one of the film.", "interface_dipole_eV": "How far joining raises the film's levels against the substrate's, from where a common vacuum level puts them.", "standard_errors": "Rough allowances for tied endings, a field in a slab, charge in r²SCAN's bands or a semimetal's gap on the k-mesh. They aren't statistical, and leave out the method's own error."}, "search": ["the learned potential PET-MAD, with D3's dispersion, relaxed 64 placings of 2 pairs of endings, and has a work of separation of 2.44 J/m² for this one", "GdAlO₃ ends, before relaxing and in one cell of its face, in GdO₂, O at 0.5 Å, Al₂ at 1.2 Å, GdO₂ at 2.1 Å (the cut goes through a plane of Gd₂O₄, and leaves it partly filled, with GdO₂)", "Te₂O₅ ends, before relaxing and in one cell of its face, in O, Te at 0.8 Å, O₂ at 2.1 Å, O₂ at 3.0 Å (the cut goes through a plane of O₂, and leaves it partly filled, with O)", "Te₂O₅ is chiral, and the search may have laid it in either hand", "the potential has no spin, and was given Y in place of Gd"], "other_endings": ["in the same DFT with GdAlO₃ ending in GdO₂, O at 0.4 Å, Al₂ at 1.1 Å, GdO₂ at 2.0 Å (the cut goes through a plane of Gd₂O₅, and leaves it partly filled, with GdO₂), which ranks 0.41 J/m² behind: valence offset −1.17 eV, conduction offset −4.67 eV, dipole −0.40 eV and work of separation 1.89 J/m², with a bare ionisation energy of 7.55 eV for GdAlO₃ and Te–O nearest across (its joined cell's furthest atom, of O, moved 2.34 Å; less sure, for a field in a slab and a rearranged joined cell)"], "bonding": "shortest distance across 1.79 Å (O–Al, the film's atom first); contacts within 1.17 times their covalent radii and 0.7 Å of both atoms' shortest: O–Al 4.2 per nm² at 1.79–1.93 Å, Te–O 6.3 per nm² at 1.98–2.06 Å, O–Gd 6.3 per nm² at 2.28–2.49 Å", "structure": {"cell_A": [[5.214, 0.0, 0.0], [0.0, 9.092, 0.0], [0.0, 0.0, 56.0]], "symbols": "Gd O O O Al Al O Gd O O O O Gd O Al Al O Gd O O O O Gd O Al Al O Gd O O O O Gd O Al Al O Gd O O O O Gd O Al Al O Gd O O O O Gd O Al Al O Gd O O O O Gd O Al Al O Gd O O O O Gd O Al Al O Gd O O O O Gd O Al Al O O O Gd O Te O O O O Te Te O O O O Te O O Te O O O O Te Te O O O O Te O O Te O O O O Te Te O O O O Te O O Te O O O O Te Te O O O O Te O O Te O O O O Te Te O O O O Te O O Te O O O O Te Te O O O O Te O", "substrate_atoms": 90, "positions_from_the_learned_potential_A": [[2.77, 1.61, 6.92], [2.39, 8.6, 6.7], [4.97, 1.58, 7.1], [3.52, 3.74, 7.31], [5.06, 3.15, 8.09], [2.58, 7.73, 8.15], [1.56, 2.24, 8.71], [0.1, 0.33, 8.93], [0.46, 4.66, 8.9], [3.61, 6.56, 8.97], [1.08, 7.41, 9.05], [3.09, 0.09, 9.16], [2.66, 4.48, 9.18], [4.16, 2.47, 9.54], [2.62, 1.64, 10.2], [5.2, 6.16, 9.96], [1.11, 0.73, 10.87], [2.55, 7.78, 11.06], [2.18, 3.19, 11.13], [4.11, 5.03, 11.12], [1.48, 5.79, 11.18], [4.78, 7.62, 11.25], [5.18, 3.04, 11.44], [3.69, 0.99, 11.59], [5.2, 0.09, 12.26], [2.61, 4.66, 12.23], [1.49, 8.29, 13.0], [0.05, 6.28, 13.15], [0.4, 1.66, 13.26], [3.73, 3.53, 13.31], [1.12, 4.24, 13.35], [3.0, 6.11, 13.39], [2.66, 1.48, 13.5], [4.1, 8.56, 13.66], [2.61, 7.66, 14.4], [0.0, 3.11, 14.4], [1.12, 6.76, 15.15], [2.56, 4.75, 15.3], [2.21, 0.12, 15.41], [4.1, 1.99, 15.46], [1.49, 2.7, 15.5], [4.82, 4.57, 15.54], [5.16, 9.04, 15.65], [3.73, 7.03, 15.8], [0.0, 6.13, 16.55], [2.61, 1.58, 16.55], [1.49, 5.23, 17.3], [0.05, 3.21, 17.45], [0.4, 7.68, 17.56], [3.73, 0.46, 17.61], [1.12, 1.17, 17.65], [3.0, 3.04, 17.69], [2.66, 7.51, 17.8], [4.1, 5.5, 17.95], [2.61, 4.6, 18.7], [0.0, 0.05, 18.7], [1.12, 3.7, 19.45], [2.56, 1.68, 19.6], [2.21, 6.15, 19.71], [4.1, 8.02, 19.75], [1.49, 8.73, 19.79], [4.82, 1.51, 19.84], [5.16, 5.98, 19.95], [3.73, 3.96, 20.1], [0.02, 3.06, 20.85], [2.61, 7.6, 20.86], [1.51, 2.11, 21.53], [0.06, 0.12, 21.73], [0.42, 4.62, 21.84], [3.75, 6.48, 21.87], [1.12, 7.22, 21.9], [3.03, 9.07, 22.01], [2.67, 4.5, 22.08], [4.11, 2.41, 22.25], [2.6, 1.54, 22.99], [0.05, 6.08, 23.09], [1.08, 0.68, 23.67], [2.6, 7.73, 23.84], [2.12, 3.12, 23.85], [4.11, 4.9, 24.02], [1.69, 5.71, 23.99], [4.8, 7.59, 24.05], [5.13, 2.9, 24.16], [3.69, 0.9, 24.53], [0.03, 9.08, 25.02], [2.61, 4.4, 25.01], [1.57, 8.33, 25.84], [0.67, 1.8, 26.13], [3.7, 3.22, 26.0], [2.77, 1.05, 26.73], [1.31, 3.13, 49.3], [1.8, 4.64, 48.47], [3.2, 4.07, 47.22], [0.51, 4.48, 47.04], [1.78, 2.05, 46.3], [4.38, 1.96, 46.27], [3.14, 3.18, 45.54], [0.51, 0.94, 45.39], [4.46, 4.24, 44.67], [1.86, 4.32, 44.65], [3.05, 2.2, 43.88], [0.44, 1.8, 43.73], [1.81, 2.69, 42.49], [2.06, 1.03, 41.65], [3.56, 3.32, 41.57], [3.88, 5.0, 40.75], [0.04, 4.12, 39.54], [2.61, 4.46, 39.39], [3.83, 2.02, 38.65], [1.2, 1.96, 38.61], [5.16, 3.19, 37.92], [2.53, 0.91, 37.75], [1.28, 4.23, 37.05], [3.88, 4.29, 37.03], [5.05, 2.2, 36.28], [2.45, 1.8, 36.13], [3.82, 2.69, 34.89], [4.06, 1.03, 34.05], [0.36, 3.32, 33.97], [0.68, 5.0, 33.15], [2.01, 4.01, 31.93], [4.62, 4.69, 31.74], [0.28, 2.39, 30.81], [2.89, 1.79, 30.84], [1.89, 3.26, 30.2], [4.45, 0.99, 30.06], [3.48, 4.04, 29.45], [0.9, 4.75, 29.45], [1.72, 2.49, 28.42], [4.23, 1.68, 28.33], [0.14, 3.32, 27.32], [4.4, 8.45, 26.6], [1.31, 7.67, 49.3], [1.8, 0.1, 48.47], [3.2, 8.62, 47.22], [0.51, 9.03, 47.04], [1.78, 6.6, 46.3], [4.38, 6.51, 46.27], [3.14, 7.73, 45.54], [0.51, 5.48, 45.39], [4.46, 8.78, 44.67], [1.86, 8.87, 44.65], [3.05, 6.75, 43.88], [0.44, 6.35, 43.73], [1.81, 7.24, 42.49], [2.06, 5.57, 41.65], [3.56, 7.87, 41.57], [3.88, 0.45, 40.75], [0.04, 8.66, 39.54], [2.61, 9.01, 39.39], [3.83, 6.57, 38.65], [1.2, 6.5, 38.61], [5.16, 7.73, 37.92], [2.53, 5.46, 37.75], [1.28, 8.78, 37.05], [3.88, 8.83, 37.03], [5.05, 6.74, 36.28], [2.45, 6.35, 36.13], [3.82, 7.24, 34.89], [4.06, 5.57, 34.05], [0.36, 7.87, 33.97], [0.68, 0.45, 33.15], [1.99, 8.57, 31.88], [4.61, 0.11, 31.75], [0.25, 6.98, 30.83], [2.86, 6.34, 30.75], [1.84, 7.83, 30.15], [4.46, 5.56, 30.06], [3.41, 8.61, 29.4], [0.82, 0.16, 29.36], [1.67, 7.09, 28.32], [4.27, 6.25, 28.29], [0.37, 6.94, 26.91], [1.27, 4.45, 26.21]], "relaxed_positions_A": [[2.77, 1.61, 6.92], [2.39, 8.6, 6.7], [4.97, 1.58, 7.1], [3.52, 3.74, 7.31], [5.06, 3.15, 8.09], [2.58, 7.73, 8.15], [1.56, 2.24, 8.71], [0.1, 0.33, 8.93], [0.46, 4.66, 8.9], [3.61, 6.56, 8.97], [1.08, 7.41, 9.05], [3.09, 0.09, 9.16], [2.66, 4.48, 9.18], [4.16, 2.47, 9.54], [2.62, 1.64, 10.2], [5.2, 6.16, 9.96], [1.11, 0.73, 10.87], [2.55, 7.78, 11.06], [2.18, 3.19, 11.13], [4.11, 5.03, 11.12], [1.48, 5.79, 11.18], [4.78, 7.62, 11.25], [5.18, 3.04, 11.44], [3.69, 0.99, 11.59], [5.2, 0.09, 12.26], [2.61, 4.66, 12.23], [1.49, 8.29, 13.0], [0.05, 6.28, 13.15], [0.4, 1.66, 13.26], [3.73, 3.53, 13.31], [1.12, 4.24, 13.35], [3.0, 6.11, 13.39], [2.66, 1.48, 13.5], [4.1, 8.56, 13.66], [2.61, 7.66, 14.4], [0.0, 3.11, 14.4], [1.12, 6.76, 15.15], [2.56, 4.75, 15.3], [2.21, 0.12, 15.41], [4.1, 1.99, 15.46], [1.49, 2.7, 15.5], [4.82, 4.57, 15.54], [5.16, 9.04, 15.65], [3.73, 7.03, 15.8], [0.0, 6.13, 16.55], [2.61, 1.58, 16.55], [1.49, 5.23, 17.3], [0.05, 3.21, 17.45], [0.4, 7.68, 17.56], [3.73, 0.46, 17.61], [1.12, 1.17, 17.65], [3.0, 3.04, 17.69], [2.66, 7.51, 17.8], [4.1, 5.5, 17.95], [2.61, 4.6, 18.7], [0.0, 0.05, 18.7], [1.12, 3.7, 19.45], [2.56, 1.68, 19.6], [2.21, 6.15, 19.71], [4.1, 8.02, 19.75], [1.49, 8.73, 19.79], [4.82, 1.51, 19.84], [5.16, 5.98, 19.95], [3.73, 3.96, 20.1], [-0.0, 3.05, 20.85], [2.61, 7.61, 20.85], [1.48, 2.14, 21.57], [0.05, 0.12, 21.73], [0.36, 4.6, 21.9], [3.75, 6.52, 21.91], [1.14, 7.18, 21.93], [3.0, 9.08, 22.01], [2.64, 4.51, 22.06], [4.09, 2.39, 22.24], [2.59, 1.54, 23.0], [0.02, 6.09, 23.11], [1.1, 0.69, 23.74], [2.59, 7.72, 23.86], [2.18, 3.11, 23.86], [4.07, 4.97, 24.08], [1.63, 5.69, 24.02], [4.84, 7.63, 24.08], [5.16, 2.96, 24.15], [3.69, 0.91, 24.55], [0.02, 9.12, 25.06], [2.59, 4.41, 25.01], [1.56, 8.32, 25.93], [0.57, 1.77, 26.2], [3.66, 3.27, 26.05], [2.75, 1.1, 26.74], [1.26, 3.15, 49.32], [1.75, 4.67, 48.49], [3.15, 4.1, 47.24], [0.45, 4.51, 47.05], [1.73, 2.08, 46.31], [4.32, 1.99, 46.28], [3.08, 3.21, 45.55], [0.45, 0.96, 45.4], [4.41, 4.27, 44.69], [1.8, 4.35, 44.67], [3.0, 2.23, 43.9], [0.39, 1.83, 43.74], [1.75, 2.72, 42.51], [2.0, 1.06, 41.66], [3.51, 3.35, 41.58], [3.83, 5.03, 40.76], [-0.01, 4.15, 39.55], [2.55, 4.49, 39.4], [3.77, 2.05, 38.67], [1.14, 1.98, 38.63], [5.11, 3.21, 37.93], [2.48, 0.94, 37.76], [1.22, 4.26, 37.07], [3.82, 4.32, 37.04], [4.99, 2.22, 36.3], [2.4, 1.83, 36.14], [3.76, 2.72, 34.9], [4.01, 1.06, 34.06], [0.3, 3.35, 33.98], [0.62, 5.03, 33.16], [1.95, 4.04, 31.96], [4.56, 4.72, 31.78], [0.26, 2.39, 30.88], [2.87, 1.85, 30.9], [1.83, 3.29, 30.23], [4.4, 1.03, 30.11], [3.41, 4.11, 29.51], [0.82, 4.76, 29.52], [1.67, 2.52, 28.48], [4.19, 1.73, 28.4], [0.06, 3.33, 27.31], [4.38, 8.46, 26.66], [1.26, 7.7, 49.32], [1.75, 0.12, 48.49], [3.15, 8.65, 47.24], [0.45, 9.06, 47.05], [1.73, 6.63, 46.31], [4.32, 6.54, 46.28], [3.08, 7.76, 45.55], [0.45, 5.51, 45.4], [4.41, 8.81, 44.69], [1.8, 8.89, 44.67], [3.0, 6.78, 43.9], [0.39, 6.37, 43.74], [1.75, 7.26, 42.51], [2.0, 5.6, 41.66], [3.51, 7.89, 41.58], [3.83, 0.48, 40.76], [-0.01, 8.69, 39.55], [2.55, 9.04, 39.4], [3.77, 6.59, 38.67], [1.14, 6.53, 38.63], [5.11, 7.76, 37.93], [2.48, 5.49, 37.76], [1.22, 8.81, 37.07], [3.82, 8.86, 37.04], [4.99, 6.77, 36.3], [2.4, 6.37, 36.14], [3.76, 7.26, 34.9], [4.01, 5.6, 34.06], [0.3, 7.89, 33.98], [0.62, 0.48, 33.16], [1.94, 8.6, 31.93], [4.56, 0.13, 31.78], [0.24, 6.96, 30.89], [2.83, 6.41, 30.82], [1.78, 7.87, 30.2], [4.4, 5.6, 30.1], [3.32, 8.7, 29.45], [0.73, 0.16, 29.42], [1.63, 7.13, 28.41], [4.24, 6.34, 28.39], [0.36, 7.0, 26.97], [1.17, 4.31, 26.09]], "largest_force_eV_per_A": 0.066}, "notes_on_the_results": {"warnings": ["GdAlO₃'s bare levels, and so the dipole, are those of its partly filled plane, and may be far from a real surface's. So may the line-up, where the crystals hardly bond.", "The slab of Te₂O₅ carries a field, by which its levels are put 0.49 eV lower at the interface than in its middle. The values are less sure for that.", "Te₂O₅'s bare levels, and so the dipole, are those of its partly filled plane, and may be far from a real surface's. So may the line-up, where the crystals hardly bond.", "The joined cell has rearranged, moving an atom of O in Te₂O₅ by 2.4 Å, and another search could end elsewhere."]}, "run_times": ["structure search with the learned potential PET-MAD and D3 (174 atoms): 875 s on 16 vCPUs (AMD EPYC).", "r²SCAN+rVV10 potentials and edges of a bulk crystal in our DFT code (20 atoms): 5 s on 16 vCPUs (AMD EPYC).", "HSE06 band edges of a bulk crystal in our DFT code (20 atoms): 28 s on 16 vCPUs (AMD EPYC).", "r²SCAN+rVV10 potentials and edges of a bulk crystal in our DFT code (14 atoms): 13 s on 16 vCPUs (AMD EPYC).", "HSE06 band edges of a bulk crystal in our DFT code (14 atoms): 17 s on 16 vCPUs (AMD EPYC).", "r²SCAN+rVV10 relaxation of a slab in our DFT code, 4 runs (90 to 174 atoms): 148 to 2,986 s each on 16 vCPUs (AMD EPYC, Intel Xeon).", "r²SCAN+rVV10 single point of a slab in our DFT code, 4 runs (90 to 174 atoms): 122 to 1,342 s each on 16 vCPUs (AMD EPYC, Intel Xeon).", "r²SCAN+rVV10 relaxation of a slab in our DFT code (84 atoms): 127 s on 16 vCPUs (Intel Xeon).", "r²SCAN+rVV10 single point of a slab in our DFT code (84 atoms): 103 s on 16 vCPUs (Intel Xeon)."]}